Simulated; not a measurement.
{"material": "I4/mcm CuAl₂(101) on Pmn2₁ Cu₂CdSiS₄(010)", "family": "metals on semiconductors and insulators", "design": {"substrate": "Cu2CdSiS4", "film": "CuAl2", "fit": 1}, "method": "One abrupt interface between two stoichiometric slabs in vacuum, at 0 K, with the film strained to the substrate. Indices are on the axes of each space group's standard setting. Each crystal was relaxed beforehand in r²SCAN+rVV10 in VASP. The learned potential PET-MAD ranked its faces and endings, and with D3 chose the arrangement, and but for magnetic metals and some other magnets set the film's thinning and inner displacements and each slab's far face, which DFT holds as they are. r²SCAN+rVV10 in our DFT code (PAW, 480 eV, dipole correction) relaxed up to 6 Å on each side of the interface, and the same atoms of each slab alone, for up to three pairs of endings. The values are those of the pair with the highest work of separation less the cost of its two cuts, which is the potential's less what the bare slabs gain in DFT. Band edges are those of the unstrained bulk crystals in HSE06, plus any spin–orbit shift from r²SCAN in VASP, lined up by the atoms' potentials in each slab's middle, and followed to the interface along any field there.", "check_against_measurements": {"summary": "The barriers were compared with published measurements on 249 pairs, whatever face was measured and with a pair's two barriers related by its measured gap, and were 0.45 eV off for electrons and 0.53 for holes (root mean square), with the largest misses on wide gaps. Their differences between two substrates under one metal beat predicting none, though for electrons only narrowly without the gaps of over 5 eV, but those between two metals on one substrate didn't: they were 0.44 eV off against 0.38, though 70% of those measured at 0.2 eV or more had the right sign. The works were compared with those of 62 pairs, mostly from liquid drops on ceramics or glass and then raised by 28% (the median by which the solid metals' calculated surface energies exceed their liquids' measured surface tensions), and were 0.76 J/m² too high on average, most of all on nitrides, SiC and diamond, and their differences were worse than predicting none (1.04 against 0.54 J/m²). The dipole is unchecked. Where two metals' barriers were calculated to differ by 0.65 eV or more, the measured difference was typically a third of that, so a ranking of metals is the calculation's, and may not hold in real contacts. The 25 electron barriers that were calculated at 0.6 eV or less, with 1.5 eV or more for holes, were 0.5 eV too low on average. About a fifth of the library was added after this comparison: most of its magnets, ordered alloys and semimetals, every crystal of over 24 atoms, and those with Pr, Nd or a noble gas. Eleven electron barriers with those metals, seven of them Cr's, were then 0.77 eV off, or 0.43 without Cr on BN, which was 2.2 eV too low. Three more were stopped unfinished.", "properties": {"electron barrier": {"bar": "missed, with an error in a change of substrate of 0.63 eV, against a bar of 0.40 and 1.31 for predicting no change", "least_change_taken_as_resolved": "0.65 eV"}, "hole barrier": {"bar": "missed, with an error in a change of substrate of 0.80 eV, against a bar of 0.40 and 1.71 for predicting no change", "least_change_taken_as_resolved": "0.8 eV"}}, "failed": {"a barrier's change between two metals on one substrate": "an error of 0.44 eV, against a bar of 0.40 and 0.38 for predicting no change", "work of separation": "an error in a change of 1.04 J/m², against a bar of 0.45 and 0.54 for predicting no change"}}, "known_limit": "Against measurements of liquid metals on crystals with a gap, this method's works of separation did worse than predicting no change. They are those of ideal, clean faces, and can be many times the measured ones, above all on diamond, SiC and nitrides.", "warnings": ["Nothing tests how far the two crystals would react in time, or whether this interface could be grown. Other faces, endings or oxygen contents can give very different values."], "substrate": {"formula": "Cu2CdSiS4", "space_group": "Pmn2_1", "lattice_lengths_A": [7.579, 6.415, 6.223], "face": "(010)", "cells_in_the_ending": 1, "outer_planes_before_relaxing": "Cu₂S₂, SiS at 0.9 Å, CdS at 1.2 Å", "on_the_relaxed_bare_face": "each element's outermost atom lies at a depth of 0.0 Å for S, 0.7 Å for Cu, 1.0 Å for Si and 1.2 Å for Cd", "hse06_gap_eV": 2.36, "r2scan_rvv10_gap_without_spin_orbit_coupling_eV": 1.44, "spin_orbit_coupling_included": true, "bare_ionisation_energy_eV": 5.95, "bare_electron_affinity_eV": 3.59}, "film": {"formula": "CuAl2", "space_group": "I4/mcm", "lattice_lengths_A": [5.99, 5.99, 4.791], "face": "(101)", "cells_in_the_ending": 1, "outer_planes_before_relaxing": "Al, Cu at 0.3 Å, Al at 0.7 Å, Al at 1.9 Å", "on_the_relaxed_bare_face": "each element's outermost atom lies at a depth of 0.0 Å for Al and 0.3 Å for Cu", "note": "The lattice lengths are the unstrained crystal's, and the bare levels the strained film's.", "bare_work_function_eV": 4.63}, "fit": "2 cells of CuAl₂(101) on 1 of Cu₂CdSiS₄(010), with [010] along [001], in 47.2 Å² and 106 atoms; the film is strained by +3.9% and −1.2% in the plane and −0.9% along its normal", "values": {"electron_barrier_eV": 0.76, "hole_barrier_eV": 1.6, "work_of_separation_J_per_m2": 0.91, "shortest_distance_across_A": 2.35, "interface_dipole_eV": 0.28}, "standard_errors": {}, "definitions": {"electron_barrier_eV": "The substrate's conduction edge less the Fermi level.", "hole_barrier_eV": "The Fermi level less the substrate's valence edge.", "work_of_separation_J_per_m2": "The energy to part the interface into two relaxed slabs, with the film still strained.", "shortest_distance_across_A": "The shortest distance between an atom of the substrate and one of the film.", "interface_dipole_eV": "How far joining raises the film's levels against the substrate's, from where a common vacuum level puts them."}, "search": ["the learned potential PET-MAD, with D3's dispersion, relaxed 32 placings, and has a work of separation of 0.98 J/m² for this one", "Cu₂CdSiS₄ ends, before relaxing and in one cell of its face, in Cu₂S₂, SiS at 0.9 Å, CdS at 1.2 Å", "CuAl₂ ends, before relaxing and in one cell of its face, in Al, Cu at 0.3 Å, Al at 0.7 Å, Al at 1.9 Å"], "other_endings": [], "bonding": "shortest distance across 2.35 Å (Cu–S, the film's atom first); contacts within 1.17 times their covalent radii and 0.7 Å of both atoms' shortest: Cu–S 2.1 per nm² at 2.35 Å, Al–S 2.1 per nm² at 2.38 Å, Cu–Cu 4.2 per nm² at 2.40–2.53 Å, Al–Cu 6.4 per nm² at 2.46–2.73 Å", "structure": {"cell_A": [[6.223, 0.0, 0.0], [0.0, 7.579, 0.0], [0.0, 0.0, 50.4]], "symbols": "S S Cu Cu S Si Cd S S Cd Si S Cu Cu S S S S Cu Cu S Si Cd S S Cd Si S Cu Cu S S S S Cu Cu S Si Cd S S Cd Si S Cu Cu S S S S Cu Cu S Si Cd S S Cd Si S Cu Cu S S Al Cu Al Al Cu Al Al Cu Al Al Cu Al Al Cu Al Al Cu Al Al Cu Al Al Cu Al Al Cu Al Al Cu Al Al Cu Al Al Cu Al Al Cu Al Al Cu Al", "substrate_atoms": 64, "positions_from_the_learned_potential_A": [[0.82, 1.71, 6.61], [0.82, 5.88, 6.6], [2.9, 1.84, 7.35], [2.9, 5.73, 7.35], [4.14, 7.58, 7.35], [0.07, 0.0, 7.62], [0.12, 3.8, 7.86], [3.76, 3.79, 8.01], [0.58, 0.0, 9.73], [3.13, 0.0, 9.76], [3.16, 3.79, 10.07], [1.02, 3.79, 10.24], [0.01, 1.86, 10.92], [0.01, 5.73, 10.92], [3.96, 2.07, 11.05], [3.96, 5.52, 11.05], [0.84, 1.7, 13.07], [0.84, 5.88, 13.07], [3.11, 1.91, 13.18], [3.11, 5.67, 13.18], [4.13, 0.0, 13.91], [0.04, 0.0, 14.1], [0.02, 3.79, 14.29], [3.71, 3.79, 14.36], [0.59, 0.0, 16.17], [3.13, 0.0, 16.24], [3.15, 3.79, 16.42], [1.02, 3.79, 16.61], [6.22, 1.88, 17.34], [6.22, 5.7, 17.34], [3.95, 2.09, 17.45], [3.95, 5.49, 17.45], [0.84, 1.7, 19.49], [0.84, 5.88, 19.49], [3.11, 1.91, 19.6], [3.11, 5.67, 19.6], [4.13, 0.0, 20.33], [0.04, 0.0, 20.51], [0.02, 3.79, 20.7], [3.71, 3.79, 20.77], [0.59, 0.0, 22.58], [3.13, 0.0, 22.65], [3.15, 3.79, 22.84], [1.02, 3.79, 23.02], [6.22, 1.88, 23.76], [6.22, 5.7, 23.76], [3.95, 2.09, 23.87], [3.95, 5.49, 23.87], [0.81, 1.69, 25.9], [0.82, 5.91, 25.92], [3.08, 1.82, 25.96], [3.09, 5.7, 25.98], [4.1, 7.56, 26.82], [0.01, 0.02, 26.96], [0.0, 3.8, 27.04], [3.68, 3.75, 27.05], [0.58, 0.12, 29.06], [3.08, 7.43, 29.16], [3.21, 3.7, 29.1], [1.09, 3.9, 29.38], [0.14, 2.1, 30.46], [0.36, 5.81, 30.61], [3.96, 2.03, 30.14], [4.25, 5.33, 30.06], [3.26, 1.88, 43.8], [1.57, 0.16, 43.58], [0.52, 2.48, 43.18], [2.61, 3.88, 42.06], [1.55, 6.13, 41.7], [2.59, 0.85, 41.3], [0.53, 2.26, 40.21], [1.57, 4.59, 39.84], [0.54, 6.91, 39.5], [2.59, 0.71, 38.36], [1.58, 3.05, 38.01], [5.71, 1.6, 37.66], [0.56, 6.78, 36.56], [1.57, 1.53, 36.17], [0.52, 3.81, 35.8], [5.69, 1.44, 34.67], [1.56, 0.03, 34.35], [2.57, 2.37, 33.9], [0.62, 3.68, 32.59], [1.69, 5.98, 32.59], [0.27, 0.36, 32.2], [0.15, 5.67, 43.8], [4.68, 3.94, 43.58], [3.63, 6.27, 43.18], [5.73, 0.09, 42.06], [4.66, 2.34, 41.7], [5.7, 4.64, 41.3], [3.64, 6.05, 40.21], [4.68, 0.8, 39.84], [3.65, 3.12, 39.5], [5.7, 4.5, 38.36], [4.69, 6.84, 38.01], [2.6, 5.39, 37.66], [3.66, 2.99, 36.47], [4.69, 5.29, 36.16], [3.66, 0.08, 35.86], [2.56, 5.26, 34.81], [4.74, 3.73, 34.25], [5.83, 5.99, 34.01], [3.72, 7.52, 33.09], [4.71, 2.19, 32.36], [3.78, 4.83, 32.32]], "relaxed_positions_A": [[0.82, 1.71, 6.61], [0.82, 5.88, 6.6], [2.9, 1.84, 7.35], [2.9, 5.73, 7.35], [4.14, 7.58, 7.35], [0.07, 0.0, 7.62], [0.12, 3.8, 7.86], [3.76, 3.79, 8.01], [0.58, 0.0, 9.73], [3.13, 0.0, 9.76], [3.16, 3.79, 10.07], [1.02, 3.79, 10.24], [0.01, 1.86, 10.92], [0.01, 5.73, 10.92], [3.96, 2.07, 11.05], [3.96, 5.52, 11.05], [0.84, 1.7, 13.07], [0.84, 5.88, 13.07], [3.11, 1.91, 13.18], [3.11, 5.67, 13.18], [4.13, 0.0, 13.91], [0.04, 0.0, 14.1], [0.02, 3.79, 14.29], [3.71, 3.79, 14.36], [0.59, 0.0, 16.17], [3.13, 0.0, 16.24], [3.15, 3.79, 16.42], [1.02, 3.79, 16.61], [6.22, 1.88, 17.34], [6.22, 5.7, 17.34], [3.95, 2.09, 17.45], [3.95, 5.49, 17.45], [0.84, 1.7, 19.49], [0.84, 5.88, 19.49], [3.11, 1.91, 19.6], [3.11, 5.67, 19.6], [4.13, 0.0, 20.33], [0.04, 0.0, 20.51], [0.02, 3.79, 20.7], [3.71, 3.79, 20.77], [0.59, 0.0, 22.58], [3.13, 0.0, 22.65], [3.15, 3.79, 22.84], [1.02, 3.79, 23.02], [6.22, 1.88, 23.76], [6.22, 5.7, 23.76], [3.95, 2.09, 23.87], [3.95, 5.49, 23.87], [0.82, 1.72, 25.88], [0.83, 5.92, 25.91], [3.09, 1.85, 25.99], [3.09, 5.72, 25.99], [4.1, 7.58, 26.83], [0.03, 0.04, 26.95], [0.03, 3.81, 27.08], [3.72, 3.78, 27.06], [0.6, 0.15, 29.03], [3.09, 7.46, 29.2], [3.23, 3.74, 29.13], [1.11, 3.95, 29.38], [0.16, 2.18, 30.51], [0.4, 5.89, 30.56], [4.0, 2.06, 30.16], [4.27, 5.37, 30.1], [3.25, 1.74, 43.87], [1.56, 0.01, 43.65], [0.51, 2.34, 43.25], [2.61, 3.74, 42.13], [1.54, 5.99, 41.77], [2.58, 0.71, 41.38], [0.52, 2.12, 40.28], [1.56, 4.45, 39.91], [0.53, 6.77, 39.58], [2.58, 0.57, 38.44], [1.57, 2.91, 38.08], [5.7, 1.46, 37.73], [0.57, 6.67, 36.6], [1.58, 1.45, 36.25], [0.54, 3.75, 35.85], [5.67, 1.42, 34.7], [1.55, -0.0, 34.41], [2.57, 2.33, 33.99], [0.63, 3.69, 32.74], [1.65, 5.98, 32.61], [0.33, 0.42, 32.23], [0.14, 5.53, 43.87], [4.67, 3.8, 43.65], [3.62, 6.13, 43.25], [5.72, -0.05, 42.13], [4.65, 2.2, 41.77], [5.69, 4.5, 41.38], [3.63, 5.91, 40.28], [4.67, 0.66, 39.91], [3.65, 2.98, 39.58], [5.69, 4.36, 38.44], [4.69, 6.7, 38.08], [2.59, 5.24, 37.73], [3.68, 2.9, 36.53], [4.69, 5.22, 36.21], [3.68, 0.0, 35.9], [2.52, 5.21, 34.82], [4.72, 3.72, 34.3], [5.77, 6.02, 34.06], [3.71, 7.52, 33.1], [4.7, 2.19, 32.4], [3.76, 4.83, 32.36]], "largest_force_eV_per_A": 0.02}, "run_times": ["structure search with the learned potential PET-MAD and D3 (106 atoms): 180 s on 16 vCPUs (Intel Xeon).", "r²SCAN+rVV10 potentials and edges of a bulk crystal in our DFT code (16 atoms): 8 s on 16 vCPUs (AMD EPYC).", "HSE06 band edges of a bulk crystal in our DFT code (16 atoms): 22 s on 16 vCPUs (AMD EPYC).", "r²SCAN+rVV10 relaxation of a slab in our DFT code, 3 runs (42 to 106 atoms): 47 to 338 s each on 16 vCPUs (Intel Xeon).", "r²SCAN+rVV10 single point of a slab in our DFT code, 3 runs (42 to 106 atoms): 67 to 272 s each on 16 vCPUs (Intel Xeon)."]}